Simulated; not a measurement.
{"property": "energy of slip along a plane", "host": "PbSe", "host_structure": "rock-salt", "slip": "slip by 1/2[1 -1 0] on (1 1 0)", "series": ["The slip by 1/2[1 -1 0] on (1 1 0) in rock-salt crystals", "Slip in rock-salt PbSe"], "definition": "It's the generalised stacking-fault energy: the excess over the perfect crystal, for each unit of area, as the crystal above a plane slips on that below. Its highest value is the unstable fault energy, and isn't a dislocation's Peierls barrier. On the straight path the atoms and the cell relax only along the normal. Its second half mirrors its first. No atom relaxes along the vector, and the plane keeps its smallest cell, so a lower route may exist.", "method": "r²SCAN, with plane waves and PAW, in a leaning periodic cell of 20 atoms with no vacuum, and one slip plane in its 22 Å. The learned potential PET-MAD mapped 165 shifts, up to 1.5 Å to either side of the straight path. It found no route over 4% lower, and r²SCAN's top fell by under 2% when it was shaken and freed sideways. The plane waves faded out smoothly about a cutoff of 450 eV, with Gaussian smearing of 0.05 eV, and energies are taken to zero width. It was relaxed on 6×5×1 k-points, and its energy is on 11×8×1 (generalised). The DFT code's search for lower electronic states ran on each final structure, and included magnetic ones. HSE06, PBEsol and LDA repeated the highest points as single points on r²SCAN's structures, at 300, 300 and 300 eV. The structures were scaled by 0.988 for PBEsol and 0.978 for LDA, which brings the pure host to that functional's own volume. HSE06 took the coarser mesh, and its energies add r²SCAN's change from that to the finer one. There is no spin–orbit coupling, and no vibration or temperature. Neighbours are listed out to 3.77 Å, or to 1.22 times the nearest one's distance if that is more.", "known_errors": "The energy of slip hasn't been checked against measurements. Cells half as long again moved six curves' tops by 0.3% on average. A search on a wider grid, with about four times the points, found no lower unbroken path for any of 20 curves drawn at random.", "doubts": ["Some of these results are doubtful; see the notes after them."], "geometry_r2SCAN": {"vector_in_the_printed_cells_ang": [4.369, 0.0, 0.0], "its_length_ang": 4.369, "gap_between_the_atomic_planes_ang": 2.184}, "straight_path": {"highest_energy_mJ_per_m2": {"r2SCAN": 355, "HSE06": 315, "PBEsol": 403, "LDA": 460}, "agreement": "The methods agree on the sign. They span 145, or 38% of their mean size.", "its_share_of_the_vector": 0.5, "steepest_slope_r2SCAN_GPa": 3.35, "curve_r2SCAN": {"share_of_the_vector": [0.062, 0.125, 0.188, 0.25, 0.312, 0.375, 0.438, 0.5], "energy_mJ_per_m2": [48.2, 137, 214, 271, 310, 335, 349, 355], "restoring_stress_GPa": [3.01, 3.15, 2.45, 1.69, 1.12, 0.68, 0.32, 0.0], "expansion_along_the_normal_ang": [0.06, 0.22, 0.39, 0.54, 0.66, 0.74, 0.78, 0.8], "gap_on_the_mesh_eV": [0.68, 0.72, 0.76, 0.78, 0.8, 0.81, 0.82, 0.82], "shortest_distance_across_the_plane_ang": ["Se–Pb 2.99", "Pb–Se 2.99", "Pb–Se 3.02", "Se–Pb 3.05", "Se–Pb 3.08", "Se–Pb 3.09", "Pb–Se 3.11", "Se–Pb 3.11"]}, "at_the_highest_point_r2SCAN": {"on_the_coarser_mesh_mJ_per_m2": 350, "nearest_inequivalent_atoms": [{"element": "Pb", "height_ang": -3.55, "neighbours_ang": "2 Se at 2.960, 2 Se at 3.089, 2 Se at 3.224", "bader_charge_e": 0.95}, {"element": "Se", "height_ang": -1.55, "neighbours_ang": "2 Pb at 2.960, 2 Pb at 3.090, 1 Pb at 3.108", "bader_charge_e": -0.95}, {"element": "Se", "height_ang": 1.49, "neighbours_ang": "2 Pb at 2.960, 2 Pb at 3.090, 1 Pb at 3.108", "bader_charge_e": -0.95}, {"element": "Pb", "height_ang": 1.55, "neighbours_ang": "2 Se at 2.954, 2 Se at 3.090, 1 Se at 3.108", "bader_charge_e": 0.94}, {"element": "Pb", "height_ang": 3.49, "neighbours_ang": "2 Se at 2.960, 2 Se at 3.089, 2 Se at 3.224", "bader_charge_e": 0.95}, {"element": "Se", "height_ang": 3.54, "neighbours_ang": "2 Pb at 2.954, 2 Pb at 3.089, 2 Pb at 3.213", "bader_charge_e": -0.94}], "cell_ang": [[4.369, 0.0, 0.0], [0.0, 6.178, 0.0], [-2.184, 0.0, 22.64]], "atoms_ang": ["Pb 2.184 3.089 0.755", "Se 2.184 0.000 0.784", "Pb 0.000 0.000 3.101", "Se 0.000 3.089 3.069", "Pb 2.184 3.089 5.124", "Se 2.184 0.000 5.161", "Pb 0.000 0.000 7.532", "Se 0.000 3.089 7.481", "Pb 2.184 3.089 9.469", "Se 2.184 0.000 9.529", "Pb 2.184 0.000 12.637", "Se 2.184 3.089 12.577", "Pb 0.000 3.089 14.574", "Se 0.000 0.000 14.625", "Pb 2.184 0.000 16.982", "Se 2.184 3.089 16.945", "Pb 0.000 3.089 19.004", "Se 0.000 0.000 19.036", "Pb 2.184 0.000 21.351", "Se 2.184 3.089 21.322"]}}, "perfect_crystal_r2SCAN": {"space_group": "Fm-3m (225)", "unstrained_cell_to_which_the_indices_refer": {"a_ang": 6.178, "b_ang": 6.178, "c_ang": 6.178, "alpha": 90.0, "beta": 90.0, "gamma": 90.0}, "bulk_modulus_at_fixed_shape_and_sites_GPa": 52, "unstrained_gap_eV": 0.67, "atoms": [{"element": "Pb", "neighbours_ang": "6 Se at 3.089", "bader_charge_e": 0.96}, {"element": "Se", "neighbours_ang": "6 Pb at 3.089", "bader_charge_e": -0.96}]}, "notes_on_the_results": {"doubts": ["Bonds far from the fault changed by up to 0.10 Å (3%), so the crystal is soft or unstable, and the energy depends on the cell's height."]}, "run_times": ["r²SCAN relaxation of the perfect crystal, in the DFT code (2 atoms): 11 s on 8 vCPUs (AMD EPYC).", "a search of paths of slip on the learned potential PET-MAD (12 atoms): 34 s on 16 vCPUs (AMD EPYC).", "r²SCAN single points of the perfect crystal, in the DFT code (20 atoms): 171 s on 8 vCPUs (Intel Xeon).", "r²SCAN relaxations and single points along a slip, in the DFT code, 2 runs (20 atoms): 460 to 1,019 s each on 16 vCPUs (AMD EPYC 9755, Intel Xeon).", "HSE06 single points on r²SCAN's structures, in the DFT code (20 atoms): 250 s on 16 vCPUs (Intel Xeon 6975P-C).", "PBEsol search for the perfect crystal's volume, in the DFT code (2 atoms): 6 s on 8 vCPUs (AMD EPYC 9755).", "PBEsol single points on r²SCAN's structures, in the DFT code (20 atoms): 48 s on 16 vCPUs (AMD EPYC 9755).", "LDA search for the perfect crystal's volume, in the DFT code (2 atoms): 8 s on 8 vCPUs (AMD EPYC 9755).", "LDA single points on r²SCAN's structures, in the DFT code (20 atoms): 45 s on 16 vCPUs (AMD EPYC 9755)."]}